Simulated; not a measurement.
{"material": "amorphous Ge₂₁As₇Te₇₂", "family": "chalcogenide glasses", "design": {"Ge": 21, "As": 7, "Sb": 0, "Si": 0, "Ga": 0, "chalcogens": {"Te": 100}}, "nominal_atomic_percent": {"Ge": 21, "As": 7, "Te": 72.0}, "method": "One small cell of this glass, which a learned potential quenched from the melt. r²SCAN-D3 in the DFT code relaxed the atoms without spin, in a cell whose volume the potential had set, and HSE06 was run on the result. A gap lies between a cell's highest filled and lowest empty levels at Γ. The gap without tail states leaves about four orbitals per hundred atoms out of each band. The formation energy is from the elements' crystals, with no correction. The quench is many orders of magnitude faster than any real melt's, and the glass has no hydrogen or pores, so a deposited film may be denser or lighter. This composition may crystallise or unmix when it is really melted. In tests r²SCAN-D3 lowered the potential's resting cells by 20 to 75 meV/atom, so the potential's structures are approximate.", "check_against_measurements": "None of these values has been checked against measurements.", "atoms_in_the_cell": {"As": 6, "Ge": 17, "Te": 59}, "shows_crystalline_order": false, "formation_energy_ev_per_atom": 0.074, "r2scan_gap_ev": 0.389, "r2scan_gap_without_tail_states_ev": 0.879, "hse06_gap_ev": 0.612, "hse06_gap_without_tail_states_ev": 1.206, "relaxation": {"converged": true, "steps": 40, "energy_change_ev": -3.353, "largest_force_left_ev_per_angstrom": 0.042}, "structure_from_the_learned_potential": {"cubic_cell_side_angstrom": 14.222, "positions_angstrom": {"As": [[1.633, 7.481, 9.248], [13.584, 9.967, 10.712], [0.166, 5.928, 4.926], [5.848, 8.023, 2.131], [12.718, 2.883, 3.675], [13.048, 5.258, 2.878]], "Ge": [[0.904, 2.503, 9.166], [7.889, 1.67, 9.973], [0.609, 8.88, 7.462], [10.763, 4.139, 10.32], [9.741, 0.348, 10.985], [4.157, 0.592, 10.849], [6.805, 0.215, 13.204], [12.849, 10.653, 0.159], [6.936, 8.896, 9.682], [4.779, 11.599, 0.035], [8.755, 10.729, 0.924], [5.177, 4.455, 3.402], [6.524, 11.076, 3.981], [7.339, 11.12, 6.422], [2.647, 0.141, 7.09], [11.622, 7.41, 12.524], [8.773, 3.638, 3.649]], "Te": [[8.091, 13.785, 6.263], [4.48, 13.521, 5.386], [12.893, 0.355, 0.177], [5.968, 6.88, 11.392], [10.946, 8.858, 0.454], [2.921, 3.761, 13.011], [12.828, 12.452, 2.055], [9.311, 13.809, 13.453], [13.307, 3.214, 7.405], [8.12, 9.094, 3.069], [14.092, 6.849, 13.152], [3.484, 7.566, 12.663], [6.315, 0.383, 8.356], [13.634, 11.016, 8.31], [7.694, 13.07, 2.628], [2.755, 0.897, 13.251], [9.927, 5.435, 12.422], [0.906, 9.369, 0.018], [10.853, 6.596, 3.426], [2.912, 9.341, 10.589], [8.329, 5.267, 1.617], [2.392, 9.581, 5.753], [10.663, 0.068, 7.401], [12.502, 11.913, 12.135], [5.818, 4.411, 0.844], [12.569, 5.456, 8.879], [0.812, 4.147, 11.223], [2.169, 12.152, 13.792], [2.269, 5.767, 1.527], [2.573, 12.861, 9.298], [4.852, 4.994, 9.553], [8.339, 7.387, 8.108], [3.673, 6.705, 7.744], [5.485, 6.789, 4.507], [6.578, 2.628, 4.6], [0.149, 2.11, 1.729], [2.269, 13.183, 3.721], [0.495, 0.017, 5.593], [11.426, 8.551, 10.172], [0.267, 0.114, 10.023], [1.54, 7.772, 3.612], [6.403, 2.529, 11.953], [9.496, 9.639, 6.737], [10.461, 1.853, 2.78], [11.851, 1.887, 11.155], [8.488, 10.255, 11.355], [5.532, 10.596, 8.226], [8.816, 3.693, 8.638], [12.795, 7.72, 6.169], [5.694, 12.669, 11.611], [12.885, 10.017, 4.092], [10.127, 12.498, 9.42], [10.731, 11.563, 4.81], [4.327, 10.177, 2.581], [7.023, 9.311, 13.578], [5.419, 14.088, 1.259], [2.653, 3.789, 3.445], [9.891, 5.051, 5.538], [3.177, 2.572, 7.902]]}}, "structure_relaxed_by_dft": {"cubic_cell_side_angstrom": 14.222, "positions_angstrom": {"As": [[1.759, 7.491, 9.216], [13.593, 9.542, 10.605], [0.418, 5.619, 5.306], [6.02, 7.924, 2.162], [12.977, 2.539, 3.512], [13.341, 4.999, 3.247]], "Ge": [[0.792, 2.848, 8.908], [7.903, 1.6, 10.185], [0.843, 8.867, 7.386], [10.558, 4.343, 10.424], [9.929, 0.59, 11.184], [3.842, 1.107, 11.052], [6.883, 0.076, 13.24], [13.436, 10.751, 0.271], [5.946, 8.893, 9.681], [5.423, 11.443, 0.276], [9.079, 10.437, 0.679], [5.245, 4.364, 3.422], [6.954, 11.123, 3.807], [7.311, 11.166, 6.313], [2.623, 0.269, 6.689], [11.48, 7.435, 12.583], [8.865, 3.701, 4.13]], "Te": [[8.127, 13.814, 6.454], [4.285, 13.755, 4.835], [12.707, 0.358, 13.896], [5.67, 6.322, 11.523], [11.477, 8.892, 0.658], [2.57, 3.72, 12.834], [13.071, 12.692, 2.041], [9.619, 14.084, 13.673], [12.925, 3.601, 7.418], [8.465, 9.093, 3.023], [13.984, 6.907, 12.887], [3.469, 7.559, 12.689], [6.62, 13.805, 8.989], [13.58, 10.824, 8.273], [7.934, 13.247, 2.614], [2.446, 0.938, 13.412], [9.527, 5.685, 12.452], [1.552, 9.711, 0.88], [11.184, 6.413, 3.477], [2.74, 9.435, 10.728], [8.728, 4.973, 1.816], [2.648, 9.165, 5.492], [10.744, 14.008, 7.477], [13.481, 11.762, 12.076], [6.186, 4.163, 1.027], [12.189, 5.842, 8.971], [0.406, 4.624, 11.12], [2.884, 11.64, 13.49], [2.311, 5.303, 1.169], [2.54, 13.342, 9.093], [4.495, 4.735, 9.51], [7.735, 7.49, 8.195], [3.74, 6.711, 7.67], [5.675, 6.729, 4.461], [6.595, 2.702, 4.913], [13.036, 2.825, 0.888], [1.881, 13.3, 3.314], [0.358, 13.622, 5.713], [11.05, 8.822, 10.442], [0.019, 0.261, 9.086], [1.471, 7.475, 3.571], [6.473, 2.479, 12.193], [9.189, 9.475, 6.945], [10.522, 1.663, 4.071], [11.916, 2.239, 11.206], [7.647, 10.396, 11.287], [5.205, 10.841, 7.742], [8.523, 3.75, 8.87], [13.13, 7.566, 6.243], [5.191, 12.994, 11.541], [12.874, 10.511, 4.031], [10.471, 12.652, 9.806], [10.299, 11.373, 4.288], [4.711, 10.202, 2.673], [7.48, 8.741, 13.486], [5.5, 14.102, 1.339], [2.78, 3.446, 3.1], [9.825, 5.549, 5.706], [2.787, 2.843, 7.12]]}}, "run_times": ["a learned potential's quench at 0.5 K/ps in LAMMPS, 4 melts to a run, 4 runs (400 atoms): 6,680 to 6,703 s each on 4 vCPUs (AMD EPYC).", "a learned potential's quench of 6 small cells in LAMMPS (81 atoms): 239 s on 4 vCPUs (AMD EPYC).", "r²SCAN-D3 relaxation, 6 runs (78 to 82 atoms): 247 to 525 s each on 16 vCPUs (AMD EPYC, Intel Xeon).", "r²SCAN-D3 single point, 6 runs (78 to 82 atoms): 10 to 41 s each on 16 vCPUs (AMD EPYC, Intel Xeon).", "HSE06 single point, 6 runs (78 to 82 atoms): 28 to 47 s each on 16 vCPUs (AMD EPYC)."]}